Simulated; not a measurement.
{"formula": "MgSe2O7", "space_group": "P-1", "property": "band gap", "method": {"name": "HSE06, without phonons or spin–orbit coupling, but for the values that name the coupling", "program": "dft"}, "structure": {"cell": {"a": 5.083, "b": 7.371, "c": 8.407, "alpha": 92.03, "beta": 93.56, "gamma": 106.75}, "sites": [["Mg", "1a", 0, 0, 0], ["Mg", "1h", 0.5, 0.5, 0.5], ["Se", "2i", 0.0346, 0.6481, 0.2687], ["Se", "2i", 0.3753, 0.7555, 0.8112], ["O", "2i", 0.1179, 0.8316, 0.1636], ["O", "2i", 0.1318, 0.3302, 0.5775], ["O", "2i", 0.1567, 0.876, 0.8171], ["O", "2i", 0.2, 0.5211, 0.8691], ["O", "2i", 0.2925, 0.5649, 0.3031], ["O", "2i", 0.3801, 0.193, 0.0484], ["O", "2i", 0.4604, 0.7313, 0.6313]], "relaxed_in": "r²SCAN", "starting_structure": "a guess, made by putting other elements into another crystal's structure, and relaxing or resizing it with learned potentials"}, "values": {"band_gap_eV": 5.28, "gap_type": "direct", "valence_top_at": "Γ", "conduction_bottom_at": "Γ", "least_direct_gap_eV": 5.28, "band_gap_with_spin_orbit_eV": 5.28}, "ground_state": {"method": "r²SCAN", "program": "dft", "energy_above_hull_meV_per_atom": 17, "band_gap_eV": 3.96, "magnetic_order": "none"}, "notes_on_the_results": {"notes": ["Spin–orbit coupling doesn't change the gap in r²SCAN on this structure, and so is taken not to change HSE06's."], "on_the_method": {"known_error": "In our tests on crystals other than halides to which it gave 4 to 6 eV, HSE06 missed 14 measured band gaps by 0.4 eV on average, nearly always too narrow, and 28 edges of absorption by as much, either way."}}, "run_times": {"this_property": ["HSE06 single point with band energies (20 atoms, 24 k-points, bands at 4 k-points): 35 s on 16 vCPUs (AMD EPYC).", "r²SCAN+SOC single point with band energies (20 atoms, 36 k-points, with a search for the band edges over many further k-points): 24 s on 16 vCPUs (AMD EPYC).", "Together these used 16 vCPU-minutes.", "Of these, the runs added for a study of the band edges with spin–orbit coupling (methods run: r²SCAN+SOC) used 6.4 vCPU-minutes.", "A calculation may also rest on runs that weren't added for it."]}}